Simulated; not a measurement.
{"reaction": "TaCp(CO)4 + SiH4 → Ta(SiH3)(CO)4 + CpH", "what": "Silylation in the gas: the SiH3 of SiH4 takes the place of Cp on Ta, and that leaves with its H.", "abbreviations": {"CpH": "cyclopentadiene, C5H6", "Cp": "cyclopentadienyl, C5H5"}, "about": "One reaction of two uncharged molecules in the gas. The first is a precursor for atomic layer or chemical vapour deposition, a fragment of one or the product of its earlier exchanges, and the other a co-reactant, etchant, by-product or radical that it may meet. Such reactions run where doses overlap, and are only analogues of those on a surface. The reaction was listed by rule, so the same pair may react faster in another way, and its molecules may never have been made. Each is taken as a monomer, though some, such as BH3 and many of Al's, dimerise. Formulas show which atoms are joined, and no multiple bonds.", "method": {"program": "PySCF 2.15.1, in Gaussian basis sets with density fitting. Elements beyond Kr have scalar-relativistic core potentials, and lighter ones no relativity.", "search": "The learned potential OrbMol-v2 searched each molecule's shapes, conformers and spins. It sought the path from random guesses with the bonds half made, and by drawing the free molecules together, and followed each saddle down on both sides. Isomers of one complex are taken to interconvert freely.", "structures": "The lowest few forms of each molecule and the lowest path's saddles were relaxed in ωB97X-D3(BJ), in def2-TZVP with def2-SVP on C and H. So were that path's intermediates, and the reactants' complex and the deepest one where the potential binds them by over 34 kJ/mol, in one whole spin. That functional also gave the harmonic vibrations (by finite differences), the dipoles, the Mayer bond orders and the Hirshfeld charges, whose free atoms are spherical, spin-restricted Hartree–Fock ones.", "energies": "Single points on those structures in def2-TZVPD, with no counterpoise correction. ωB97M-V is the main method, and each molecule has the spin that is lowest in it. Open shells are unrestricted, and so is a singlet saddle, pair's complex or molecule with a partly filled d shell, where ωB97X-D3(BJ) finds that lower. Those states were tested for stability only in that functional, from which the others start. The d⁰ molecules of Cr, Ru and Os were tested too, unless a doubt says otherwise, but are taken as open shells only where all four functionals prefer that by 8 kJ/mol or more, since exact exchange favours it. Other singlet molecules are restricted and untested. r²SCAN has no exact exchange, and usually puts barriers too low. Spin–orbit coupling is left out, but for the levels of free O, OH and halogen atoms, which are from separate first-order PBE0 runs in our DFT code.", "thermal_terms": "Ideal gases at 1 bar, of rigid rotors with unscaled harmonic vibrations, each in one conformer. The entropy of modes under about 100 cm⁻¹ is damped by Grimme's formula. All the methods share these terms."}, "known_errors": ["Against measurements on small molecules, ωB97M-V missed three of our five marks. Its reaction enthalpies are off by 7 kJ/mol on average (8%) in 27 cases with no transition metal, which passed, and by 20 (24%) in 14 with one, which missed. Its 16 rates of abstraction are off threefold on average, which passed. Its 12 other rates are off twentyfold, and their changes between like cases by 106%, which missed. The worst are its only two of transition metals: Ti(NMe2)4 with NH3 is ten million times too slow, for no known reason, and Fe(CO)4 with H2, which changes spin, 20,000 times too fast. Its 20 activation energies are off by 7 kJ/mol (42%), which missed. In that order CCSD(T), which lacks that Ti case, is off by 6%, 16%, elevenfold, eightfold and 21%. Four more cases have no calculated rate. Nearly all the rates are of silanes and germanes, and none is of Mo, W, Ru, Rh or Ir, nor of an exchange between centres, a silylation, an addition to an oxo or a transfer of O.", "In 47 random cases with a rate, most of them small, a separate search from other random starts gave one over ten times higher in 1 (2%), by 300,000 times, and over ten times lower in 2.", "DFT refines only the potential's lowest saddle for a stage, unless that fails. "], "molecules": {"TaCp(CO)4": {"spin": "singlet", "reacting_bonds": ["Ta–C 2.39 Å, order 0.40; summed over that group's 5 donor atoms, 1.89"], "charges_e": ["Ta +0.17"], "dipole_D": 4.14, "symmetry_number": 1}, "SiH4": {"spin": "singlet", "reacting_bonds": ["H–Si 1.48 Å, order 0.96"], "dipole_D": 0.0, "symmetry_number": 12}, "Ta(SiH3)(CO)4": {"spin": "singlet", "other_spins_over_it_kJ_mol": {"triplet": {"ωB97M-V": 28.2, "PW6B95-D3(BJ)": 54.6, "PBE0-D3(BJ)": 50.4, "r²SCAN-D4": 52.0}}, "reacting_bonds": ["Ta–Si 2.41 Å, order 1.00"], "charges_e": ["Ta +0.18"], "dipole_D": 3.43, "symmetry_number": 1}, "CpH": {"spin": "singlet", "reacting_bonds": ["H–C 1.11 Å, order 0.92"], "dipole_D": 0.49, "symmetry_number": 2}}, "reaction_enthalpy_at_298_K_kJ_mol": {"ωB97M-V": 289.4, "PW6B95-D3(BJ)": 278.4, "PBE0-D3(BJ)": 270.4, "r²SCAN-D4": 271.4, "range": "19.0 kJ/mol, 7% of their mean size", "signs": "agree"}, "of_which_zero_point_kJ_mol": 3.2, "reaction_entropy_at_298_K_J_mol_K": 40.6, "ωB97M-V_reaction_free_energy_at_1_bar_kJ_mol": {"100 °C": 274.0, "200 °C": 269.5, "300 °C": 264.9, "400 °C": 260.3}, "paths": [{"whole_spin": "singlet", "tries": 64, "path": "The lowest found, which DFT didn't confirm whole, so it has no rate. A lower one may exist.", "stages": [{"no_saddle_in_DFT": "The potential has one between the reactants' complex and the products' complex. DFT converged one from it, but its descents didn't reach those minima.", "electronic_energy_of_the_potentials_saddle_over_the_free_reactants_kJ_mol": {"ωB97M-V": 352.2, "PW6B95-D3(BJ)": 332.2, "PBE0-D3(BJ)": 333.2, "r²SCAN-D4": 340.8, "range": "20.0 kJ/mol, 6% of their mean size", "signs": "agree"}}], "lowest_complexes_found": [{"what": "the products' complex", "enthalpy_over_the_free_reactants_at_298_K_kJ_mol": {"ωB97M-V": 100.6, "PW6B95-D3(BJ)": 101.1, "PBE0-D3(BJ)": 95.5, "r²SCAN-D4": 109.4, "range": "13.9 kJ/mol, 14% of their mean size", "signs": "agree"}, "entropy_at_298_K_J_mol_K": -144.9, "parting": ["Ta–C 2.31 Å, order 0.52; summed over that group's 5 donor atoms, 2.21", "H–Si 4.52 Å, order 0.00"], "forming": ["Ta–Si 2.66 Å, order 0.78", "H–C 1.10 Å, order 0.96"], "charge_on_the_first_reactants_atoms_e": 0.11}]}], "notes_on_the_results": {"doubts": ["In the product an atom bridges the metal and a Si (Si–H 1.61 Å, order 0.61), which its formula doesn't show."]}, "run_times": ["search over shapes, conformers and spins, with the learned potential OrbMol-v2, 4 runs (5 to 19 atoms): 13 to 161 s each on 4 vCPUs (AMD EPYC, Intel Xeon).", "ωB97X-D3(BJ) relaxations and vibrations, and single points in four functionals, in PySCF, 2 runs (13 to 19 atoms): 3,909 to 4,039 s each on 16 vCPUs (AMD EPYC).", "ωB97X-D3(BJ) relaxations and vibrations, and single points in four functionals, in PySCF, 2 runs (5 to 11 atoms): 24 to 154 s each on 4 vCPUs (AMD EPYC).", "search for a reaction's path, with the learned potential OrbMol-v2 (24 atoms): 985 s on 16 vCPUs (AMD EPYC).", "ωB97X-D3(BJ) saddle search and vibrations, and single points in four functionals, in PySCF (24 atoms): 14,529 s on 16 vCPUs (AMD EPYC).", "ωB97X-D3(BJ) relaxation of a complex, its vibrations, and single points in four functionals, in PySCF (24 atoms): 5,732 s on 16 vCPUs (AMD EPYC)."]}